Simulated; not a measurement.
{"film": "amorphous Ga–Zn oxide (Ga:Zn = 1:1)", "defect": "two H in an oxygen vacancy", "series": "Pairs of H in oxygen vacancies in amorphous Ga–Zn oxide (Ga:Zn = 1:1), from site to site", "method": "Plane-wave PAW DFT in our DFT code, at the one k-point (¼, ¼, ¼) and at the film's own fixed lattice. r²SCAN found the structures, with the middle of a smooth cutoff at 330 eV in the searches and then at 540 eV. HSE06, DD-PBE0 and HISS are single points at those structures, at 510 eV. DD-PBE0 has 1/ε∞ = 0.306 of exact exchange, by the film's calculated ε∞, and HISS is a double range-separated hybrid. An even number of electrons was relaxed without spin, and then tested for a lower magnetic state in r²SCAN, but in the hybrids only at saddles with a narrow gap. \"HSE06, relaxed\" is no single point, but has each structure converged again in HSE06. At each charge DFT relaxed starting structures about the site, and for a full shell that stayed there a learned potential proposed more. The lowest form at the site was taken, which needn't be the lowest in the cell. Where hops were searched, it then settled, step by step, into any lower minimum that it reaches with its electrons kept, either over less than 0.2 eV or, if that minimum is no hop away, by a way no higher than its lowest hop. Values are for the settled form unless they say otherwise. At charge 0 only forms with both H on metals were searched, and others may lie lower. At +2, which was searched less widely, the pair is H₂, or one H on metal with a hydroxyl near it. A hop moves an O or H by over 1.5 Å to another site, or changes what an H is bonded to. It keeps any trapped electrons at every minimum and saddle on its way, and in r²SCAN has a barrier back of at least 0.15 eV. Its barrier is r²SCAN's highest saddle over the start, with no zero-point energy or correction for images. Where it has several, those within 0.1 eV of that one were tested too, and some lower ones, as where its prefactor is large. Its rate adds the waiting time over any of them that lengthens the wait by a quarter or more in some method. An untested one may still be the slowest. A rate is along that one way, and counts no time in any minimum but the start. A hop's end may fall further. A single hop may be undone, so these aren't the activation energies of diffusion. Climbing-image nudged elastic bands (NEBs) ran towards the likeliest neighbouring minima. A saddle was sought at each hump, and any that converged was relaxed down both sides, until saddles, or NEBs with no hump, joined the two ends, or a few rounds had run. The lowest hops found are given, with each sort of end in turn. Rates are from harmonic transition-state theory with quantum modes and no thermal expansion, times Skodje and Truhlar's tunnelling factor for a parabolic barrier. A prefactor is one saddle's rate divided by exp(−barrier/kT), so it includes the zero-point energy, which the barrier leaves out. Every method's rate has r²SCAN's prefactor, in which any other mode within 15 cm⁻¹ of zero counts as 15. The modes are the whole cell's, at the lower cutoff. Structures and charges are r²SCAN's. In, Ga and Zn count as bonded to O within 2.65, 2.35 and 2.5 Å, and to H within 2.45, 2.2 and 2.25. A bond to O is broken or made if it passes that by 0.15 Å on both sides. Coordinates are in Å from the O, the vacant site, the H or the middle of two H.", "film's_making": "The film is modelled by 8 cubic, periodic and stoichiometric cells of 162 atoms, with no surface and no hydrogen of their own. A learned potential cooled each from a melt, at 10 K/ps from 1,900 to 700 K, at no pressure. r²SCAN relaxed the cells to zero pressure, though a cube keeps a shear stress of about 1 GPa, and aged them: it put a vacancy (neutral, and +2) or a proton at each O, or a hydride beside each metal atom, relaxed, undid that and relaxed again, and kept any form that was over 0.04 eV lower with no O–O or metal–metal bond. A wider search can still find lower ones. A sputtered or ALD film isn't made so, and its structure may differ.", "known_errors": "At 34 sites r²SCAN's search was repeated with twice the effort and another seed. Of their 50 lowest barriers, 37 stayed within 0.05 eV. The rest moved by a median of 24%, and three several-fold, mostly as the defect began in another form. At the full cutoff and with opposite finite differences, 12 hops' r²SCAN prefactors moved by 0.08 of a decade (root mean square; 20%), but the harmonic approximation itself wasn't tested. Converged again in cells eight times as large, in r²SCAN at the lower cutoff, 61 barriers moved by 0.10 eV (root mean square; 12% of their mean), and most where the defect rearranges the film widely. Nine more had saddles whose filled level lay over r²SCAN's conduction edge or within 0.3 eV of it, and at least four of those ionised. Even with their electrons kept at the defect, the nine fell by 25% on average (17% in HSE06 at those structures), and two by over 75%. At the same structures, 31 r²SCAN barriers differed in VASP by 0.05 eV (root mean square; 6%). Against the RPA at the same structures, 36 barriers of defects with H were on average 12% lower in r²SCAN, and 7 to 8% in HSE06 and DD-PBE0, while HISS's scattered by 12%. For 24 of bare vacancies, the root mean square difference was 5% in HSE06 and DD-PBE0, 10% in r²SCAN and 14% in HISS.", "lab_check": "We found no measured barrier or rate that is known to be this defect's, so these values are unchecked. Models of films' anneals and transistors' drift that were built on like calculations have missed their tests against measurements.", "cell": {"atoms": "Ga36 Zn36 O90", "side_Å": 12.66, "film's_density_g/cm³": 5.17}, "site": "cell 6, site 89 (Ga2Zn), an O that was chosen at random, apart from its cell's others", "charges": [{"charge": "0", "start": {"vacant_O_site_in_the_perfect_film": {"its_metals_(and_how_many_O_each_has)": "Ga at 1.83 Å (4 O), Ga at 1.88 Å (4 O), Zn at 1.99 Å (4 O)", "Bader_charge_e": -1.32, "electron's_potential_energy_over_the_mean_at_O_eV": -0.41}, "hydrogen_is": "two H on metals", "hydrogen": [{"nearest_O_Å": 2.82, "its_metals": "Ga at 1.63 Å (3 O), Zn at 1.97 Å (3 O)", "other_H_Å": 2.665, "Bader_charge_e": -0.44}, {"nearest_O_Å": 2.612, "its_metals": "Ga at 1.67 Å (4 O), Zn at 1.76 Å (3 O)", "other_H_Å": 2.665, "Bader_charge_e": -0.46}]}, "search": "31 relaxations at neighbouring places, 26 NEBs and 24 saddles", "hops": [{"hop": "from two H on metals to one H on metal and a hydroxyl", "saddles_on_the_way": 1, "H_moves_Å": [0.23, 2.56], "film's_change": {"furthest_move": "Ga by 1.03 Å", "move_over_0.5_Å": "1 Ga", "bonds_broken": "1 Ga–O"}, "saddle": {"its_unstable_mode_moves_most": "H", "hydrogen": [{"nearest_O_Å": 2.84, "its_metals": "Ga at 1.66 Å (3 O), Zn at 1.90 Å (3 O)", "other_H_Å": 4.094, "Bader_charge_e": -0.45}, {"nearest_O_Å": 1.346, "next_O_Å": 2.55, "between_those_O_Å": 3.0, "nearest_O's_metals": "Ga at 1.88 Å (4 O), Zn at 1.95 Å (4 O), Zn at 2.03 Å (4 O)", "its_metals": "Ga at 1.70 Å (3 O), Zn at 2.10 Å (4 O)", "other_H_Å": 4.094, "Bader_charge_e": 0.09}], "atoms_within_3.5_Å_of_the_moving_H_xyz": "H 0.00 0.00 0.00; O 0.40 1.28 -0.12; Ga 0.06 -1.20 1.20; Zn 1.84 0.26 -0.96; O -2.50 0.52 -0.14; Zn 0.59 1.70 1.86; Ga -2.22 0.02 -1.89; O 0.38 0.06 2.90; O -0.78 0.77 -2.74; O -1.54 -1.55 2.00; Ga -0.29 2.96 -0.58; O -1.99 -1.84 -1.67; O 1.51 -2.10 2.00; Zn -0.38 -2.96 -1.47; O 3.05 -1.31 -0.49; O 1.89 -0.45 -2.82; Zn -3.19 -0.96 1.05", "imaginary_wavenumber_cm⁻¹": 1129}, "end": {"hydrogen_is": "one H on metal and a hydroxyl", "hydrogen": [{"nearest_O_Å": 2.809, "its_metals": "Ga at 1.59 Å (3 O)", "other_H_Å": 5.023, "Bader_charge_e": -0.43}, {"nearest_O_Å": 1.023, "next_O_Å": 1.59, "between_those_O_Å": 2.59, "nearest_O's_metals": "Ga at 2.00 Å (4 O), Zn at 2.01 Å (4 O), Zn at 2.11 Å (4 O)", "other_H_Å": 5.023, "Bader_charge_e": 0.63}], "trapped_electrons": {"of_the_highest_filled_level": "Ga with 2 O has 21% (and gains 0.97 e), Zn with 3 O has 13% (and gains 0.28 e)", "closest_of_those_metals": "Ga–Zn at 2.44 Å, against 3.34 in the perfect film"}}, "end_over_the_start_eV": {"r²SCAN": -0.11, "HSE06": -0.18, "DD-PBE0": -0.14, "HISS": -0.1, "HSE06, relaxed": -0.18}, "barrier_eV": {"r²SCAN": 1.39, "HSE06": 1.38, "DD-PBE0": 1.39, "HISS": 1.42, "HSE06, relaxed": 1.38}, "barrier's_range_across_methods": {"eV": 0.04, "percent_of_their_mean": 3}, "zero-point_change_eV": -0.02, "rates": {"100 °C": {"prefactor_THz": 16.0, "log10_of_the_rate_per_second": {"r²SCAN": -5.6, "HSE06": -5.4, "DD-PBE0": -5.6, "HISS": -6.0, "HSE06, relaxed": -5.5}, "range_in_decades": 0.5, "H's_rate_over_D's": 3.2}, "250 °C": {"prefactor_THz": 8.2, "log10_of_the_rate_per_second": {"r²SCAN": -0.5, "HSE06": -0.4, "DD-PBE0": -0.5, "HISS": -0.8, "HSE06, relaxed": -0.4}, "range_in_decades": 0.4, "H's_rate_over_D's": 2.1}, "400 °C": {"prefactor_THz": 6.3, "log10_of_the_rate_per_second": {"r²SCAN": 2.4, "HSE06": 2.5, "DD-PBE0": 2.4, "HISS": 2.2, "HSE06, relaxed": 2.5}, "range_in_decades": 0.3, "H's_rate_over_D's": 1.8}}}, {"hop": "from two H on metals to H₂", "saddles_on_the_way": 3, "H_moves_Å": [2.81, 0.78], "film's_change": {"furthest_move": "Ga by 2.47 Å", "move_over_0.5_Å": "1 Ga, 1 Zn and 1 O", "bonds_broken": "1 Ga–O", "bonds_made": "1 Ga–O and 2 Zn–O"}, "saddle": {"its_unstable_mode_moves_most": "H", "hydrogen": [{"nearest_O_Å": 2.549, "its_metals": "Ga at 1.74 Å (3 O), Zn at 2.05 Å (3 O)", "other_H_Å": 1.104, "Bader_charge_e": -0.1}, {"nearest_O_Å": 2.727, "its_metals": "Zn at 1.60 Å (3 O)", "other_H_Å": 1.104, "Bader_charge_e": -0.27}], "atoms_within_3.5_Å_of_the_moving_H_xyz": "H 0.00 0.00 0.00; H 0.28 0.92 -0.54; Ga -0.21 -0.02 1.73; Zn -0.23 0.46 -1.98; Ga 0.60 -2.32 0.27; O 2.29 -1.13 0.00; O 1.49 0.97 1.90; O -1.39 1.37 2.03; Ga 2.79 0.52 0.68; O 1.78 -0.12 -2.61; O -1.97 1.38 -2.06; O -0.58 -0.93 -3.20; Ga 2.43 -1.66 -1.79; O -0.96 -3.30 0.39; Zn -2.58 -2.32 0.26", "imaginary_wavenumber_cm⁻¹": 807}, "end": {"hydrogen_is": "H₂", "hydrogen": [{"nearest_O_Å": 2.565, "its_metals": "Zn at 2.16 Å (3 O)", "other_H_Å": 0.755, "Bader_charge_e": -0.11}, {"nearest_O_Å": 2.223, "other_H_Å": 0.755, "Bader_charge_e": 0.1}], "trapped_electrons": {"in_a_bond_whose_level_is_mixed_with_r²SCAN's_highest_valence_state,_or_lies_under_it": "Ga with 3 O (and gains 0.56 e), Ga with 3 O (and gains 0.67 e)", "closest_of_those_metals": "Ga–Ga at 2.60 Å, against 3.21 in the perfect film"}}, "end_over_the_start_eV": {"r²SCAN": 0.7, "HSE06": 0.66, "DD-PBE0": 0.68, "HISS": 0.68, "HSE06, relaxed": 0.67}, "barrier_eV": {"r²SCAN": 1.71, "HSE06": 1.76, "DD-PBE0": 1.82, "HISS": 1.88, "HSE06, relaxed": 1.76}, "barrier's_range_across_methods": {"eV": 0.18, "percent_of_their_mean": 10}, "zero-point_change_eV": -0.05, "rates": {"100 °C": {"prefactor_THz": 70.0, "log10_of_the_rate_per_second": {"r²SCAN": -9.2, "HSE06": -10.0, "DD-PBE0": -10.8, "HISS": -11.6, "HSE06, relaxed": -10.0}, "range_in_decades": 2.4, "H's_rate_over_D's": 2.1}, "250 °C": {"prefactor_THz": 47.0, "log10_of_the_rate_per_second": {"r²SCAN": -2.8, "HSE06": -3.3, "DD-PBE0": -3.9, "HISS": -4.5, "HSE06, relaxed": -3.3}, "range_in_decades": 1.7, "H's_rate_over_D's": 1.7}, "400 °C": {"prefactor_THz": 40.0, "log10_of_the_rate_per_second": {"r²SCAN": 0.8, "HSE06": 0.4, "DD-PBE0": 0.0, "HISS": -0.5, "HSE06, relaxed": 0.4}, "range_in_decades": 1.3, "H's_rate_over_D's": 1.6}}}, {"hop": "H moves among the metals", "saddles_on_the_way": 1, "H_moves_Å": [0.35, 4.02], "film's_change": {"furthest_move": "Zn by 1.33 Å", "move_over_0.5_Å": "5 Zn and 1 O", "bonds_broken": "1 Ga–O and 3 Zn–O", "bonds_made": "5 Zn–O"}, "saddle": {"its_unstable_mode_moves_most": "Zn", "hydrogen": [{"nearest_O_Å": 2.813, "its_metals": "Ga at 1.67 Å (3 O), Zn at 1.87 Å (3 O)", "other_H_Å": 4.967, "Bader_charge_e": -0.47}, {"nearest_O_Å": 2.353, "its_metals": "Ga at 1.72 Å (4 O), Zn at 1.90 Å (4 O), Zn at 2.19 Å (4 O)", "other_H_Å": 4.967, "Bader_charge_e": -0.45}], "atoms_within_3.5_Å_of_the_moving_H_xyz": "H 0.00 0.00 0.00; Ga -1.60 -0.51 0.35; Zn -0.23 0.14 -1.88; Zn 1.31 1.75 0.08; O -1.96 0.76 -1.06; O -0.52 -2.11 1.00; O 1.13 -1.50 -1.55; O 0.06 2.12 1.44; O 1.09 1.55 -1.83; Ga 0.87 -2.62 -0.11; O -1.68 -0.02 2.20; Ga -0.29 -1.24 2.64; O 1.46 -0.75 2.98", "imaginary_wavenumber_cm⁻¹": 66}, "end": {"hydrogen_is": "two H on metals", "hydrogen": [{"nearest_O_Å": 2.816, "its_metals": "Ga at 1.69 Å (3 O), Zn at 1.83 Å (3 O)", "other_H_Å": 5.574, "Bader_charge_e": -0.47}, {"nearest_O_Å": 2.389, "its_metals": "Zn at 1.59 Å (3 O), Ga at 2.02 Å (4 O)", "other_H_Å": 5.574, "Bader_charge_e": -0.42}]}, "end_over_the_start_eV": {"r²SCAN": 1.5, "HSE06": 1.54, "DD-PBE0": 1.64, "HISS": 1.78, "HSE06, relaxed": 1.55}, "barrier_eV": {"r²SCAN": 1.86, "HSE06": 1.89, "DD-PBE0": 1.99, "HISS": 2.19, "HSE06, relaxed": 1.89}, "barrier's_range_across_methods": {"eV": 0.33, "percent_of_their_mean": 17}, "zero-point_change_eV": -0.11, "rates": {"100 °C": {"prefactor_THz": 310.0, "log10_of_the_rate_per_second": {"r²SCAN": -10.6, "HSE06": -11.0, "DD-PBE0": -12.4, "HISS": -15.1, "HSE06, relaxed": -11.1}, "range_in_decades": 4.5, "H's_rate_over_D's": 1.0}, "250 °C": {"prefactor_THz": 200.0, "log10_of_the_rate_per_second": {"r²SCAN": -3.6, "HSE06": -3.9, "DD-PBE0": -4.9, "HISS": -6.8, "HSE06, relaxed": -4.0}, "range_in_decades": 3.2, "H's_rate_over_D's": 1.0}, "400 °C": {"prefactor_THz": 160.0, "log10_of_the_rate_per_second": {"r²SCAN": 0.3, "HSE06": 0.0, "DD-PBE0": -0.7, "HISS": -2.2, "HSE06, relaxed": 0.0}, "range_in_decades": 2.5, "H's_rate_over_D's": 1.0}}}]}], "note_on_the_runs": "A run of rough relaxations has up to four, with the time of all and the steps of the longest.", "run_times": ["rough r²SCAN relaxations of a search, in our DFT code, 8 runs (163 atoms): 354 to 836 s each on 4 vCPUs (AMD EPYC).", "rough r²SCAN bands, with their saddles and descents, in our DFT code, 26 runs (163 atoms): 329 to 2,668 s each on 4 vCPUs (AMD EPYC, Intel Xeon).", "r²SCAN saddle search and single point, in our DFT code, 3 runs (163 atoms): 201 to 277 s each on 8 vCPUs (AMD EPYC).", "single points in HSE06, DD-PBE0, HISS, with the search for lower states, in our DFT code, 6 runs (163 atoms): 40 to 85 s each on one H100.", "HSE06 saddle search and single point, in our DFT code, 3 runs (163 atoms): 28 to 33 s each on one H100.", "r²SCAN relaxation and single point, in our DFT code, 3 runs (163 atoms): 230 to 280 s each on 8 vCPUs (AMD EPYC).", "HSE06 relaxation and single point, in our DFT code, 3 runs (163 atoms): 21 to 26 s each on one H100.", "the whole cell's rough r²SCAN force constants, by finite differences, in our DFT code, 4 runs (163 atoms): 165 to 215 s each on one H100."]}